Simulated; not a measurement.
{"series": "Adsorption of the hydrides of Si, P, S and Cl on bare monoclinic ZrO₂(-111), beyond DFT", "what_changes": "the element", "about": "These values are gathered from the members' own records, and the series may have further members that aren't given here. A pair of members is compared in the methods that have both. The methods disagree on it if two put it in opposite orders, each by more than any stated margin, and it's otherwise too close to tell if one is within that margin. Signs are counted likewise. A percentage is null where the mean size is within the margin. Agreement between methods doesn't show that they're right.", "quantities": [{"quantity": "adsorption energy, in eV", "methods_and_checks": ["Plane-wave PAW DFT, with one adsorbate in a periodic slab's cell. A learned potential proposed the poses, r²SCAN+rVV10 relaxed the best, and the other functionals took its lowest structure, which they relaxed again on metals and left as it was elsewhere, so another form may be lower in them. Each value is for the lowest structure found in which the adsorbate stays whole, counted from the clean slab and the free adsorbate, and is negative for binding. A member that reacted in every start, or in effect in its lowest structure, is missing. Reactions weren't searched for and no barrier was calculated, so a member with no remark on a lower product may be only metastable too. Members can also differ in their cell, as each one's coverage shows, and unlike surfaces in their slab's thickness and in how fully they're ended. The methods beyond DFT are single points on r²SCAN+rVV10's structures. The RPA takes the whole slab and PBEsol's orbitals, and rSE adds renormalised single excitations. A CCSD(T)-corrected value is RPA+rSE's on the slab, or failing that r²SCAN+rVV10's, plus CCSD(T)'s difference from it on a capped cluster."], "members": [{"member": "SiH4", "note": "0.8 per nm²; Si bonded to the surface's O at 1.73 Å; the search also met a lower product of a reaction, at -0.81 eV in r²SCAN+rVV10; in r²SCAN+rVV10 its class is unchecked against measurements; in RPA+rSE its class is unchecked against measurements", "RPA+rSE": -0.63, "RPA": -0.44, "r²SCAN+rVV10": -0.7, "rev-vdW-DF2": -0.44, "RPBE-D3": -0.3, "HSE06-D3": -0.88, "ωB97M-V": -0.71}, {"member": "PH3", "note": "0.8 per nm²; P bonded to the surface's Zr at 2.88 Å; in r²SCAN+rVV10 its class is unchecked against measurements; in RPA+rSE its class is unchecked against measurements", "RPA+rSE": -0.74, "RPA": -0.63, "r²SCAN+rVV10": -0.7, "rev-vdW-DF2": -0.63, "RPBE-D3": -0.59, "HSE06-D3": -0.82, "ωB97M-V": -0.71}, {"member": "H2S", "note": "0.8 per nm²; S bonded to the surface's Zr at 2.85 Å, hydrogen-bonded; the search also met a lower product of a reaction, at -1.52 eV in r²SCAN+rVV10; in r²SCAN+rVV10 its class is unchecked against measurements; in RPA+rSE its class is unchecked against measurements", "RPA+rSE": -0.83, "RPA": -0.68, "r²SCAN+rVV10": -0.84, "rev-vdW-DF2": -0.75, "RPBE-D3": -0.67, "HSE06-D3": -0.89, "ωB97M-V": -0.79}], "agreement": {"margin": 0.05, "all methods": {"on_each_member's_sign": {"agree": 3, "disagree": 0}, "on_each_pair's_order": {"agree": 0, "disagree": 1, "too_close_to_tell": 2}}, "RPA against RPA+rSE": {"on_each_member's_sign": {"agree": 3, "disagree": 0}, "on_each_pair's_order": {"agree": 2, "disagree": 0, "too_close_to_tell": 1}, "mean_difference": 0.15, "mean_absolute_difference_as_percent_of_the_mean_size": 20.5, "mean_absolute_difference_in_changes_between_members_as_percent_of_their_mean_size": 40.0}, "r²SCAN+rVV10 against RPA+rSE": {"on_each_member's_sign": {"agree": 3, "disagree": 0}, "on_each_pair's_order": {"agree": 2, "disagree": 0, "too_close_to_tell": 1}, "mean_difference": -0.0133, "mean_absolute_difference_as_percent_of_the_mean_size": 5.5, "mean_absolute_difference_in_changes_between_members_as_percent_of_their_mean_size": 55.0}, "rev-vdW-DF2 against RPA+rSE": {"on_each_member's_sign": {"agree": 3, "disagree": 0}, "on_each_pair's_order": {"agree": 3, "disagree": 0}, "mean_difference": 0.127, "mean_absolute_difference_as_percent_of_the_mean_size": 17.3, "mean_absolute_difference_in_changes_between_members_as_percent_of_their_mean_size": 55.0}, "RPBE-D3 against RPA+rSE": {"on_each_member's_sign": {"agree": 3, "disagree": 0}, "on_each_pair's_order": {"agree": 3, "disagree": 0}, "mean_difference": 0.213, "mean_absolute_difference_as_percent_of_the_mean_size": 29.1, "mean_absolute_difference_in_changes_between_members_as_percent_of_their_mean_size": 90.0}, "HSE06-D3 against RPA+rSE": {"on_each_member's_sign": {"agree": 3, "disagree": 0}, "on_each_pair's_order": {"agree": 1, "disagree": 1, "too_close_to_tell": 1}, "mean_difference": -0.13, "mean_absolute_difference_as_percent_of_the_mean_size": 17.7, "mean_absolute_difference_in_changes_between_members_as_percent_of_their_mean_size": 95.0}, "ωB97M-V against RPA+rSE": {"on_each_member's_sign": {"agree": 3, "disagree": 0}, "on_each_pair's_order": {"agree": 2, "disagree": 0, "too_close_to_tell": 1}, "mean_difference": -0.00333, "mean_absolute_difference_as_percent_of_the_mean_size": 6.8, "mean_absolute_difference_in_changes_between_members_as_percent_of_their_mean_size": 60.0}}}]}